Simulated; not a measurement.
{"film": "amorphous InGaZnO₄", "defect": "an oxygen vacancy", "series": "Oxygen vacancies in amorphous InGaZnO₄, from site to site", "method": "Plane-wave PAW DFT in our DFT code, at the one k-point (¼, ¼, ¼) and at the film's own fixed lattice. r²SCAN found the structures, with the middle of a smooth cutoff at 330 eV in the searches and then at 540 eV. HSE06, DD-PBE0 and HISS are single points at those structures, at 510 eV. DD-PBE0 has 1/ε∞ = 0.276 of exact exchange, by the film's calculated ε∞, and HISS is a double range-separated hybrid. An even number of electrons was relaxed without spin, and then tested for a lower magnetic state in r²SCAN, but in the hybrids only at saddles with a narrow gap. \"HSE06, relaxed\" is no single point, but has each structure converged again in HSE06. At each charge DFT relaxed starting structures about the site, and for a full shell that stayed there a learned potential proposed more. The lowest form at the site was taken, which needn't be the lowest in the cell. Where hops were searched, it then settled, step by step, into any lower minimum that it reaches with its electrons kept, either over less than 0.2 eV or, if that minimum is no hop away, by a way no higher than its lowest hop. Values are for the settled form unless they say otherwise. A vacancy lies at that O site of the perfect film which is left over when all O are matched to those by the least movement, so it can move while trapped electrons stay on some of the same metals. An ionised one often settles at another site, and its main level then includes that move. Annealing, which wasn't done, would let an ionised one find lower sites and the glass close up further about it, and so raise its levels. A hop moves an O or H by over 1.5 Å to another site, or changes what an H is bonded to. It keeps any trapped electrons at every minimum and saddle on its way, and in r²SCAN has a barrier back of at least 0.15 eV. Its barrier is r²SCAN's highest saddle over the start, with no zero-point energy or correction for images. Where it has several, those within 0.1 eV of that one were tested too, and some lower ones, as where its prefactor is large. Its rate adds the waiting time over any of them that lengthens the wait by a quarter or more in some method. An untested one may still be the slowest. A rate is along that one way, and counts no time in any minimum but the start. A hop's end may fall further. A single hop may be undone, so these aren't the activation energies of diffusion. Climbing-image nudged elastic bands (NEBs) ran towards the likeliest neighbouring minima. A saddle was sought at each hump, and any that converged was relaxed down both sides, until saddles, or NEBs with no hump, joined the two ends, or a few rounds had run. The lowest hops found are given, with each sort of end in turn. Rates are from harmonic transition-state theory with quantum modes and no thermal expansion, times Skodje and Truhlar's tunnelling factor for a parabolic barrier. A prefactor is one saddle's rate divided by exp(−barrier/kT), so it includes the zero-point energy, which the barrier leaves out. Every method's rate has r²SCAN's prefactor, in which any other mode within 15 cm⁻¹ of zero counts as 15. The modes are the whole cell's, at the lower cutoff. Structures and charges are r²SCAN's. In, Ga and Zn count as bonded to O within 2.65, 2.35 and 2.5 Å, and to H within 2.45, 2.2 and 2.25. A bond to O is broken or made if it passes that by 0.15 Å on both sides. Coordinates are in Å from the O, the vacant site, the H or the middle of two H.", "film's_making": "The film is modelled by 8 cubic, periodic and stoichiometric cells of 168 atoms, with no surface and no hydrogen of their own. A learned potential cooled each from a melt, at 10 K/ps from 1,900 to 700 K, at no pressure. r²SCAN relaxed the cells to zero pressure, though a cube keeps a shear stress of about 1 GPa, and aged them: it put a vacancy (neutral, and +2) or a proton at each O, or a hydride beside each metal atom, relaxed, undid that and relaxed again, and kept any form that was over 0.04 eV lower with no O–O or metal–metal bond. A wider search can still find lower ones. A sputtered or ALD film isn't made so, and its structure may differ.", "known_errors": "At 34 sites r²SCAN's search was repeated with twice the effort and another seed. Of their 50 lowest barriers, 37 stayed within 0.05 eV. The rest moved by a median of 24%, and three several-fold, mostly as the defect began in another form. At the full cutoff and with opposite finite differences, 12 hops' r²SCAN prefactors moved by 0.08 of a decade (root mean square; 20%), but the harmonic approximation itself wasn't tested. Converged again in cells eight times as large, in r²SCAN at the lower cutoff, 61 barriers moved by 0.10 eV (root mean square; 12% of their mean), and most where the defect rearranges the film widely. Nine more had saddles whose filled level lay over r²SCAN's conduction edge or within 0.3 eV of it, and at least four of those ionised. Even with their electrons kept at the defect, the nine fell by 25% on average (17% in HSE06 at those structures), and two by over 75%. At the same structures, 31 r²SCAN barriers differed in VASP by 0.05 eV (root mean square; 6%). Against the RPA at the same structures, 36 barriers of defects with H were on average 12% lower in r²SCAN, and 7 to 8% in HSE06 and DD-PBE0, while HISS's scattered by 12%. For 24 of bare vacancies, the root mean square difference was 5% in HSE06 and DD-PBE0, 10% in r²SCAN and 14% in HISS. ", "lab_check": "We found no measured barrier or rate that is known to be this defect's, so these values are unchecked. Models of films' anneals and transistors' drift that were built on like calculations have missed their tests against measurements.", "cell": {"atoms": "In24 Ga24 Zn24 O96", "side_Å": 12.75, "film's_density_g/cm³": 5.84}, "site": "cell 6, site 132 (GaZn3), an O that was chosen at random, apart from its cell's others", "charges": [{"charge": "+2", "start": {"vacant_O_site_in_the_perfect_film,_which_isn't_the_chosen_one": {"its_metals_(and_how_many_O_each_has)": "Ga at 1.85 Å (4 O), Zn at 1.95 Å (5 O), Ga at 2.00 Å (5 O)", "Bader_charge_e": -1.32, "electron's_potential_energy_over_the_mean_at_O_eV": 0.53}}, "search": "21 relaxations at neighbouring places, 29 NEBs and 35 saddles, after pooling with another search in this cell", "hops": [{"hop": "the vacancy moves", "saddles_on_the_way": 2, "at_the_highest": "a rearrangement on the way", "film's_change": {"furthest_move": "O by 2.31 Å", "move_over_0.5_Å": "1 O and 1 Zn", "bonds_broken": "2 In–O and 1 Zn–O", "bonds_made": "1 In–O and 1 Ga–O"}, "saddle": {"its_unstable_mode_moves_most": "O", "moving_O's_metals": "Zn at 1.80 Å (3 O), In at 2.19 Å (6 O)", "atoms_within_3.5_Å_of_the_moving_O_xyz": "O 0.00 0.00 0.00; Zn -1.37 -0.96 0.68; In 1.13 0.57 -1.78; Ga 2.09 -1.42 0.74; O 2.70 0.07 -0.16; In -0.71 2.76 -0.25; O -0.26 2.04 -2.13; O 0.93 -2.03 2.02; O 0.58 -1.28 -2.71; O 1.08 2.75 0.84; O -3.31 -0.09 0.54", "imaginary_wavenumber_cm⁻¹": 158}, "end": {"metals_about_the_emptied_site": "In2Zn"}, "end_over_the_start_eV": {"r²SCAN": 0.84, "HSE06": 0.83, "DD-PBE0": 0.85, "HISS": 0.94, "HSE06, relaxed": 0.81}, "barrier_eV": {"r²SCAN": 1.18, "HSE06": 1.22, "DD-PBE0": 1.25, "HISS": 1.35, "HSE06, relaxed": 1.2}, "barrier's_range_across_methods": {"eV": 0.17, "percent_of_their_mean": 14}, "zero-point_change_eV": -0.03, "rates": {"100 °C": {"prefactor_THz": 110.0, "log10_of_the_rate_per_second": {"r²SCAN": -1.9, "HSE06": -2.4, "DD-PBE0": -2.8, "HISS": -4.2, "HSE06, relaxed": -2.2}, "range_in_decades": 2.3}, "250 °C": {"prefactor_THz": 100.0, "log10_of_the_rate_per_second": {"r²SCAN": 2.6, "HSE06": 2.3, "DD-PBE0": 2.0, "HISS": 1.0, "HSE06, relaxed": 2.5}, "range_in_decades": 1.7}, "400 °C": {"prefactor_THz": 99.0, "log10_of_the_rate_per_second": {"r²SCAN": 5.2, "HSE06": 4.9, "DD-PBE0": 4.7, "HISS": 3.9, "HSE06, relaxed": 5.0}, "range_in_decades": 1.3}}}, {"hop": "the vacancy moves", "saddles_on_the_way": 2, "at_the_highest": "a rearrangement on the way", "film's_change": {"furthest_move": "O by 2.57 Å", "move_over_0.5_Å": "2 O, 1 Ga, 1 Zn and 1 In", "bonds_broken": "2 In–O, 1 Ga–O and 2 Zn–O", "bonds_made": "1 Ga–O and 3 Zn–O"}, "saddle": {"its_unstable_mode_moves_most": "Ga", "moving_O's_metals": "Ga at 1.85 Å (4 O), Zn at 2.15 Å (4 O), In at 2.32 Å (5 O)", "atoms_within_3.5_Å_of_the_moving_O_xyz": "O 0.00 0.00 0.00; Ga 1.31 -0.93 0.93; Zn -1.67 -0.08 1.35; In 0.73 1.25 -1.82; O 0.14 -0.70 -2.47; Ga -1.50 -1.06 -1.80; O 0.37 -1.51 2.39; O -1.51 1.77 1.70; O 1.67 -2.47 -0.10; O -0.80 2.59 -1.66; Zn 1.72 -1.84 -1.99; O 3.04 -0.34 1.35; O -1.60 -2.71 -1.14; Zn -0.02 -3.41 -0.22", "imaginary_wavenumber_cm⁻¹": 108}, "end": {"metals_about_the_emptied_site": "In2Ga2"}, "end_over_the_start_eV": {"r²SCAN": 0.79, "HSE06": 0.74, "DD-PBE0": 0.74, "HISS": 0.73, "HSE06, relaxed": 0.72}, "barrier_eV": {"r²SCAN": 1.26, "HSE06": 1.31, "DD-PBE0": 1.34, "HISS": 1.47, "HSE06, relaxed": 1.28}, "barrier's_range_across_methods": {"eV": 0.21, "percent_of_their_mean": 15}, "zero-point_change_eV": -0.05, "rates": {"100 °C": {"prefactor_THz": 280.0, "log10_of_the_rate_per_second": {"r²SCAN": -2.6, "HSE06": -3.3, "DD-PBE0": -3.7, "HISS": -5.4, "HSE06, relaxed": -2.9}, "range_in_decades": 2.8}, "250 °C": {"prefactor_THz": 250.0, "log10_of_the_rate_per_second": {"r²SCAN": 2.2, "HSE06": 1.7, "DD-PBE0": 1.4, "HISS": 0.2, "HSE06, relaxed": 2.1}, "range_in_decades": 2.0}, "400 °C": {"prefactor_THz": 240.0, "log10_of_the_rate_per_second": {"r²SCAN": 4.9, "HSE06": 4.5, "DD-PBE0": 4.3, "HISS": 3.4, "HSE06, relaxed": 4.8}, "range_in_decades": 1.5}}}, {"hop": "the vacancy moves", "saddles_on_the_way": 1, "film's_change": {"furthest_move": "O by 2.22 Å", "move_over_0.5_Å": "3 O, 1 Zn and 1 In", "bonds_broken": "2 In–O, 1 Ga–O and 1 Zn–O", "bonds_made": "1 Ga–O and 1 Zn–O"}, "saddle": {"its_unstable_mode_moves_most": "O", "moving_O's_metals": "Zn at 1.90 Å (4 O), In at 2.03 Å (4 O)", "atoms_within_3.5_Å_of_the_moving_O_xyz": "O 0.00 0.00 0.00; Zn 0.76 0.98 1.44; In 0.70 -0.28 -1.88; Ga -0.64 2.38 -0.69; O -0.81 2.23 1.15; In -0.15 -1.97 1.86; O -0.21 -0.10 2.82; O -2.08 -1.55 1.14; In -2.23 0.55 1.71; O -1.78 -1.24 -2.01; O -0.24 1.61 -2.48; O 2.64 0.46 -1.49; Ga -1.72 -2.57 -0.64; O -0.22 -3.26 0.20; O 2.64 1.53 1.46; Zn 2.65 2.05 -0.46; O -3.43 0.50 -0.15; O 1.05 3.23 -0.79", "imaginary_wavenumber_cm⁻¹": 175}, "end": {"metals_about_the_emptied_site": "In2GaZn"}, "end_over_the_start_eV": {"r²SCAN": 0.92, "HSE06": 0.77, "DD-PBE0": 0.77, "HISS": 0.76, "HSE06, relaxed": 0.74}, "barrier_eV": {"r²SCAN": 1.27, "HSE06": 1.2, "DD-PBE0": 1.22, "HISS": 1.26, "HSE06, relaxed": 1.19}, "barrier's_range_across_methods": {"eV": 0.07, "percent_of_their_mean": 6}, "zero-point_change_eV": -0.02, "rates": {"100 °C": {"prefactor_THz": 100.0, "log10_of_the_rate_per_second": {"r²SCAN": -3.1, "HSE06": -2.3, "DD-PBE0": -2.4, "HISS": -3.0, "HSE06, relaxed": -2.1}, "range_in_decades": 1.0}, "250 °C": {"prefactor_THz": 100.0, "log10_of_the_rate_per_second": {"r²SCAN": 1.8, "HSE06": 2.4, "DD-PBE0": 2.3, "HISS": 1.9, "HSE06, relaxed": 2.5}, "range_in_decades": 0.7}, "400 °C": {"prefactor_THz": 100.0, "log10_of_the_rate_per_second": {"r²SCAN": 4.5, "HSE06": 5.0, "DD-PBE0": 4.9, "HISS": 4.6, "HSE06, relaxed": 5.1}, "range_in_decades": 0.6}}}]}, {"charge": "0", "start": {"vacant_O_site_in_the_perfect_film": {"its_metals_(and_how_many_O_each_has)": "Ga at 1.92 Å (5 O), Zn at 1.94 Å (4 O), Zn at 1.99 Å (4 O), Zn at 2.06 Å (4 O)", "Bader_charge_e": -1.29, "electron's_potential_energy_over_the_mean_at_O_eV": -0.54}, "trapped_electrons": {"of_the_highest_filled_level": "Zn with 3 O has 13% (and gains 0.39 e), Zn with 3 O has 12% (and gains 0.39 e), Ga with 3 O has 10% (and gains 0.48 e)", "closest_of_those_metals": "Zn–Zn at 2.51 Å, against 2.93 in the perfect film"}}, "search": "15 relaxations at neighbouring places, 12 NEBs and 14 saddles", "ionising": "It can give electrons to the conduction band. In r²SCAN the lowest such way found has its top 0.86 eV over the start. That is only an upper bound, and has no rate, since the band lies well over its true edge at this k-point. That way is lower than any hop that was found at this charge, so in r²SCAN it would probably ionise first.", "hops": [{"hop": "the vacancy moves", "saddles_on_the_way": 1, "film's_change": {"furthest_move": "O by 2.52 Å", "move_over_0.5_Å": "1 O, 1 Zn, 1 Ga and 1 In", "bonds_broken": "2 In–O and 2 Zn–O", "bonds_made": "1 In–O and 2 Zn–O"}, "saddle": {"its_unstable_mode_moves_most": "O", "moving_O's_metals": "Ga at 1.86 Å (3 O), Zn at 1.97 Å (4 O), Ga at 2.17 Å (5 O)", "atoms_within_3.5_Å_of_the_moving_O_xyz": "O 0.00 0.00 0.00; Ga -1.62 -0.29 0.86; Zn -0.70 -0.47 -1.77; Ga 1.98 0.05 0.90; O 0.94 0.12 2.40; O 0.47 1.05 -2.39; Zn 0.37 -2.56 0.62; O 2.59 0.83 -0.72; Ga 1.42 2.28 -1.26; O 2.29 -1.81 0.59; Zn 2.08 -0.22 -2.29; O -3.13 0.69 0.27; O -1.94 -0.49 2.65; O -2.32 0.62 -2.32; Zn -2.43 -2.33 -0.13", "imaginary_wavenumber_cm⁻¹": 107}, "end": {"trapped_electrons": {"of_the_highest_filled_level": "Zn with 3 O has 20% (and gains 0.61 e), Ga with 3 O has 12% (and gains 0.47 e)", "closest_of_those_metals": "Zn–Ga at 2.37 Å, against 3.06 in the perfect film"}, "metals_about_the_emptied_site": "In2Ga2"}, "end_over_the_start_eV": {"r²SCAN": 1.44, "HSE06": 1.52, "DD-PBE0": 1.54, "HISS": 1.6, "HSE06, relaxed": 1.51}, "barrier_eV": {"r²SCAN": 1.64, "HSE06": 1.7, "DD-PBE0": 1.72, "HISS": 1.79, "HSE06, relaxed": 1.7}, "barrier's_range_across_methods": {"eV": 0.15, "percent_of_their_mean": 9}, "zero-point_change_eV": -0.01, "rates": {"100 °C": {"prefactor_THz": 42.0, "log10_of_the_rate_per_second": {"r²SCAN": -8.5, "HSE06": -9.4, "DD-PBE0": -9.6, "HISS": -10.5, "HSE06, relaxed": -9.3}, "range_in_decades": 2.1}, "250 °C": {"prefactor_THz": 45.0, "log10_of_the_rate_per_second": {"r²SCAN": -2.1, "HSE06": -2.7, "DD-PBE0": -2.9, "HISS": -3.6, "HSE06, relaxed": -2.7}, "range_in_decades": 1.5}, "400 °C": {"prefactor_THz": 46.0, "log10_of_the_rate_per_second": {"r²SCAN": 1.4, "HSE06": 0.9, "DD-PBE0": 0.8, "HISS": 0.3, "HSE06, relaxed": 0.9}, "range_in_decades": 1.1}}, "notes": ["At the end, in r²SCAN, the highest filled level lies over the conduction edge or within 0.3 eV of it, so in a larger cell the band may take its electrons."]}]}], "note_on_the_runs": "A run of rough relaxations has up to four, with the time of all and the steps of the longest.", "run_times": ["rough r²SCAN relaxations of a search, in our DFT code, 8 runs (167 atoms): 134 to 394 s each on 8 vCPUs (AMD EPYC).", "rough r²SCAN bands, with their saddles and descents, in our DFT code, 41 runs (167 atoms): 140 to 2,225 s each on 8 vCPUs (AMD EPYC, Intel Xeon).", "rough r²SCAN relaxations of a search, in our DFT code, 3 runs (167 atoms): 561 to 1,175 s each on 4 vCPUs (AMD EPYC, Intel Xeon).", "a rough r²SCAN saddle and its descents, in our DFT code (167 atoms): 214 s on 4 vCPUs (AMD EPYC).", "r²SCAN saddle search and single point, in our DFT code, 5 runs (167 atoms): 172 to 386 s each on 8 vCPUs (AMD EPYC, AMD EPYC 9755, Intel Xeon).", "single points in HSE06, DD-PBE0, HISS, with the search for lower states, in our DFT code, 6 runs (167 atoms): 37 to 46 s each on one H100.", "HSE06 saddle search and single point, in our DFT code, 3 runs (167 atoms): 27 to 44 s each on one H100.", "r²SCAN relaxation and single point, in our DFT code, 4 runs (167 atoms): 134 to 261 s each on 8 vCPUs (AMD EPYC, AMD EPYC 9755, Intel Xeon).", "HSE06 relaxation and single point, in our DFT code, 3 runs (167 atoms): 23 to 25 s each on one H100.", "the whole cell's rough r²SCAN force constants, by finite differences, in our DFT code, 5 runs (167 atoms): 161 to 214 s each on one H100.", "single points in HSE06, DD-PBE0, HISS, with the search for lower states, in our DFT code, 2 runs (167 atoms): 49 to 99 s each on one H200.", "HSE06 saddle search and single point, in our DFT code (167 atoms): 27 s on one H200.", "HSE06 relaxation and single point, in our DFT code (167 atoms): 23 s on one H200.", "the whole cell's rough r²SCAN force constants, by finite differences, in our DFT code, 2 runs (167 atoms): 158 to 171 s each on one H200.", "single points in r²SCAN, HSE06, DD-PBE0, HISS, with the search for lower states, in our DFT code, 2 runs (167 atoms): 41 to 42 s each on one H100."]}